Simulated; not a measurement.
{"formula": "Ca2AuGe2Si", "space_group": "Fmmm", "property": "Bader charges", "method": {"name": "r²SCAN, with Bader's analysis of the density", "program": "our DFT code", "known_error": "In our tests on over 100 crystals, our DFT code's and VASP's mean charges of an element differed by 0.01 e in the median, and by about 0.3 e at most, in perchlorates, where our DFT code's match a calculation with all the electrons."}, "notes": ["A Bader charge is not an oxidation state: in a salt it's usually smaller, and in an alloy it also counts how the atoms share the space.", "Our own script averages the atoms' charges, and gives any maximum of the density on a bond between two like atoms of a non-metal or metalloid to those atoms.", "Electrons between the atoms, as in an electride, count as an atom's unless the density has a maximum there.", "The values leave out spin–orbit coupling."], "structure": {"cell": {"a": 8.373, "b": 8.709, "c": 14.559}, "sites": [["Ca", "8f", 0.25, 0.25, 0.25], ["Ca", "8h", 0, 0.2508, 0], ["Au", "8i", 0, 0, 0.3285], ["Ge", "16n", 0.2549, 0, 0.4166], ["Si", "8i", 0, 0, 0.1649]], "relaxed_in": "r²SCAN", "starting_structure": "a guess, made by putting other elements into a known structure and scaling its cell"}, "values": {"mean_charges_e": {"Ca": 1.43, "Au": -1.27, "Ge": -0.71, "Si": -0.17}, "mean_basin_volumes_Å3": {"Ca": 14.4, "Au": 30.0, "Ge": 25.7, "Si": 22.5}}, "ground_state": {"method": "r²SCAN", "program": "our DFT code", "energy_above_hull_meV_per_atom": 5, "magnetic_order": "none"}, "run_times": {"this_property": ["Our DFT code, r²SCAN single point with Bader charges (12 atoms, 360 k-points): 14 s on 16 vCPUs (AMD EPYC)."]}}